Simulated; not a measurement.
{"material": "P-3m1 BaMg₂Bi₂(10-11) on Pmn2₁ Cu₂ZnSiS₄(010)", "family": "junctions of semiconductors and insulators", "design": {"substrate": "Cu2ZnSiS4", "film": "BaMg2Bi2", "fit": 1}, "method": "One abrupt interface between two stoichiometric slabs in vacuum, at 0 K, with the film strained to the substrate. Indices are on the axes of each space group's standard setting. Each crystal was relaxed beforehand in r²SCAN+rVV10 in VASP. The learned potential PET-MAD ranked its faces and endings, and with D3 chose the arrangement, and but for magnetic metals and some other magnets set the film's thinning and inner displacements and each slab's far face, which DFT holds as they are. r²SCAN+rVV10 in our DFT code (PAW, 480 eV, dipole correction) relaxed up to 6 Å on each side of the interface, and the same atoms of each slab alone, for up to three pairs of endings. The values are those of the pair with the highest work of separation less the cost of its two cuts, which is the potential's less what the bare slabs gain in DFT. Band edges are those of the unstrained bulk crystals in HSE06, plus any spin–orbit shift, lined up by the atoms' potentials in each slab's middle, and followed to the interface along any field there. The spin–orbit shifts of BaMg₂Bi₂ are HSE06's own, on that build. They're how far the whole zone's edges move, against the mean potential, when the coupling is turned on. The spin–orbit shifts of Cu₂ZnSiS₄ are from r²SCAN in VASP.", "check_against_measurements": {"summary": "The valence offsets were compared with published measurements on 103 pairs, whatever face was measured, and the conduction offsets on 40, many of them derived from measured gaps. They were 0.91 and 0.93 eV off (root mean square). Half of the valence offsets were within 0.38 eV, but 19 missed by over 1 eV, and the worst by 3.9 eV. Sorted afterwards, those with a face that is said to be made neutral by a partly filled plane, or with a warning of a field, did no better than predicting no change, and those with a gap of over 6 eV were about 1.2 eV off. The work and the dipole are unchecked. About a fifth of the library was added after this comparison: most of its magnets, ordered alloys and semimetals, every crystal of over 24 atoms, and those with Pr, Nd or a noble gas.", "properties": {"valence offset": {"bar": "missed, with a mean error in a change of 0.92 eV, against a bar of 0.35 and 1.76 for predicting no change", "least_change_taken_as_resolved": "0.95 eV"}, "conduction offset": {"bar": "missed, with a mean error in a change of 0.70 eV, against a bar of 0.35 and 1.42 for predicting no change", "least_change_taken_as_resolved": "0.95 eV"}}}, "warnings": ["Nothing tests how far the two crystals would react in time, or whether this interface could be grown. Other faces, endings or oxygen contents can give very different values."], "caution": "Some of these results are doubtful; see the notes after them.", "substrate": {"formula": "Cu2ZnSiS4", "space_group": "Pmn2_1", "lattice_lengths_A": [7.283, 6.384, 6.099], "face": "(010)", "cells_in_the_ending": 1, "outer_planes_before_relaxing": "Cu₂S₂, ZnSiS₂ at 1.1 Å", "on_the_relaxed_bare_face": "each element's outermost atom lies at a depth of 0.0 Å for S, 0.7 Å for Cu, 1.1 Å for Si and 1.2 Å for Zn", "hse06_gap_eV": 2.7, "r2scan_rvv10_gap_without_spin_orbit_coupling_eV": 1.81, "spin_orbit_coupling_included": true, "bare_ionisation_energy_eV": 5.8, "bare_electron_affinity_eV": 3.1}, "film": {"formula": "BaMg2Bi2", "space_group": "P-3m1", "lattice_lengths_A": [4.86, 4.86, 8.248], "face": "(10-11)", "cells_in_the_ending": 1, "outer_planes_before_relaxing": "Mg, BaBi at 1.0 Å, Bi at 1.3 Å, Mg at 2.2 Å", "on_the_relaxed_bare_face": "each element's outermost atom lies at a depth of 0.0 Å for Mg, 0.3 Å for Bi and 0.7 Å for Ba", "note": "The lattice lengths are the unstrained crystal's, and the bare levels the strained film's.", "hse06_gap_eV": 0.49, "r2scan_rvv10_gap_without_spin_orbit_coupling_eV": 1.05, "spin_orbit_coupling_included": true, "bare_ionisation_energy_eV": 3.21, "bare_electron_affinity_eV": 2.72}, "fit": "2 cells of BaMg₂Bi₂(10-11) on 2 of Cu₂ZnSiS₄(010), with [1-210] along [101], in 88.8 Å² and 156 atoms; the film is strained by +3.6% and −4.7% in the plane and +0.6% along its normal", "values": {"valence_offset_eV": 2.17, "conduction_offset_eV": -0.04, "work_of_separation_J_per_m2": 0.51, "shortest_distance_across_A": 2.63, "interface_dipole_eV": -0.42, "alignment": "between types I and II, as the two conduction edges are nearly level"}, "standard_errors": {}, "definitions": {"valence_offset_eV": "The film's valence edge less the substrate's.", "conduction_offset_eV": "The film's conduction edge less the substrate's.", "work_of_separation_J_per_m2": "The energy to part the interface into two relaxed slabs, with the film still strained.", "shortest_distance_across_A": "The shortest distance between an atom of the substrate and one of the film.", "interface_dipole_eV": "How far joining raises the film's levels against the substrate's, from where a common vacuum level puts them."}, "search": ["the learned potential PET-MAD, with D3's dispersion, relaxed 32 placings, and has a work of separation of 0.60 J/m² for this one", "Cu₂ZnSiS₄ ends, before relaxing and in one cell of its face, in Cu₂S₂, ZnSiS₂ at 1.1 Å", "BaMg₂Bi₂ ends, before relaxing and in one cell of its face, in Mg, BaBi at 1.0 Å, Bi at 1.3 Å, Mg at 2.2 Å"], "other_endings": [], "bonding": "shortest distance across 2.63 Å (Mg–S, the film's atom first); contacts within 1.17 times their covalent radii and 0.7 Å of both atoms' shortest: Mg–S 2.3 per nm² at 2.63–2.64 Å, Bi–Cu 2.3 per nm² at 2.64–2.74 Å, Mg–Cu 3.4 per nm² at 2.83–3.13 Å, Ba–S 2.3 per nm² at 3.29–3.53 Å, Ba–Cu 1.1 per nm² at 3.90 Å", "structure": {"cell_A": [[6.099, 7.283, 0.0], [-6.099, 7.283, 0.0], [0.0, 0.0, 53.76]], "symbols": "S S Cu Cu S Si Zn S S Zn Si S Cu Cu S S S S Cu Cu S Si Zn S S Zn Si S Cu Cu S S S S Cu Cu S Si Zn S S Zn Si S Cu Cu S S S S Cu Cu S Si Zn S S Zn Si S Cu Cu S S S S Cu Cu S Si Zn S S Zn Si S Cu Cu S S S S Cu Cu S Si Zn S S Zn Si S Cu Cu S S Mg Bi Ba Bi Mg Mg Bi Ba Bi Mg Mg Bi Ba Bi Mg Mg Bi Ba Bi Mg Mg Bi Ba Bi Mg Mg Bi Ba Bi Mg Mg Bi Ba Bi Mg Mg Bi Ba Bi Mg Mg Bi Ba Bi Mg Mg Bi Ba Bi Mg Mg Bi Ba Bi Mg Mg Bi Ba Bi Mg", "substrate_atoms": 96, "positions_from_the_learned_potential_A": [[0.71, 1.73, 7.03], [0.71, 5.56, 7.02], [-3.31, 9.1, 7.71], [2.79, 5.46, 7.72], [-2.08, 7.28, 8.04], [-6.02, 7.29, 8.11], [0.13, 3.65, 8.25], [-2.25, 10.92, 8.39], [-5.34, 7.29, 10.16], [-3.0, 7.28, 10.2], [-3.0, 10.93, 10.39], [0.96, 3.64, 10.43], [-0.01, 9.07, 11.34], [-0.01, 12.78, 11.34], [-2.27, 9.18, 11.41], [3.83, 5.39, 11.4], [0.77, 1.73, 13.5], [0.77, 5.55, 13.5], [-3.07, 9.12, 13.55], [3.03, 5.44, 13.55], [-2.1, 7.28, 14.49], [-6.05, 7.28, 14.55], [0.04, 3.64, 14.67], [-2.3, 10.92, 14.72], [-5.35, 7.28, 16.56], [-3.01, 7.28, 16.61], [-3.0, 10.92, 16.73], [0.95, 3.64, 16.79], [-0.02, 9.08, 17.73], [-0.02, 12.76, 17.73], [-2.28, 9.2, 17.78], [3.82, 5.37, 17.78], [0.76, 1.7, 19.88], [0.77, 5.55, 19.89], [-3.08, 9.12, 19.91], [3.03, 5.45, 19.92], [-2.08, 7.28, 20.82], [-6.05, 7.27, 20.96], [-0.02, 3.62, 20.96], [-2.3, 10.92, 21.06], [-5.36, 7.33, 22.99], [-3.04, 7.4, 22.88], [-3.02, 10.94, 23.06], [0.95, 3.47, 23.07], [-0.08, 8.91, 24.34], [-0.16, 12.67, 23.6], [-2.37, 9.24, 24.18], [3.78, 5.35, 24.17], [0.71, 9.01, 7.03], [0.71, 12.85, 7.02], [2.79, 9.1, 7.71], [-3.31, 5.46, 7.72], [4.01, 7.28, 8.04], [0.08, 7.29, 8.11], [0.13, 10.93, 8.25], [-2.25, 3.64, 8.39], [0.76, 7.29, 10.16], [3.09, 7.28, 10.2], [-3.0, 3.64, 10.39], [0.96, 10.93, 10.43], [-0.01, 1.79, 11.34], [-0.01, 5.5, 11.34], [3.83, 9.18, 11.41], [-2.27, 5.39, 11.4], [0.77, 9.01, 13.5], [0.77, 12.84, 13.5], [3.03, 9.12, 13.55], [-3.07, 5.44, 13.55], [4.0, 7.28, 14.49], [0.05, 7.28, 14.55], [0.04, 10.92, 14.67], [-2.3, 3.64, 14.72], [0.75, 7.28, 16.56], [3.09, 7.28, 16.61], [-3.0, 3.64, 16.73], [0.95, 10.92, 16.79], [-0.02, 1.8, 17.73], [-0.02, 5.48, 17.73], [3.82, 9.2, 17.78], [-2.28, 5.37, 17.78], [0.76, 9.02, 19.9], [0.76, 12.82, 19.92], [3.02, 9.09, 19.91], [-3.08, 5.44, 19.91], [4.0, 7.28, 20.88], [0.06, 7.29, 20.93], [0.04, 10.91, 21.08], [-2.36, 3.62, 21.08], [0.81, 7.27, 22.96], [3.19, 7.33, 23.02], [-3.03, 3.64, 23.11], [0.92, 10.76, 23.28], [-0.17, 3.05, 25.03], [-0.13, 5.34, 23.61], [3.89, 9.29, 24.23], [-2.3, 5.46, 24.03], [-1.86, 3.0, 46.74], [0.84, 3.9, 46.4], [-4.63, 7.83, 46.07], [2.06, 11.79, 45.83], [-1.36, 5.46, 44.9], [1.23, 3.69, 43.46], [-5.18, 8.23, 42.57], [1.52, 12.11, 42.28], [-0.92, 5.1, 42.02], [-1.25, 2.37, 41.17], [-4.8, 7.97, 39.63], [0.97, 12.52, 38.78], [-1.47, 5.51, 38.51], [-0.87, 2.15, 38.25], [1.85, 3.06, 37.4], [1.35, 12.31, 35.85], [-2.03, 5.93, 35.01], [-1.42, 2.57, 34.74], [2.23, 2.84, 34.47], [-4.2, 7.39, 33.63], [-1.65, 5.71, 32.08], [-1.98, 2.98, 31.24], [1.64, 3.24, 30.88], [-3.77, 7.2, 30.65], [1.87, 11.74, 30.01], [-1.7, 2.67, 28.39], [0.94, 3.57, 27.37], [-4.35, 7.57, 26.65], [2.15, 11.52, 27.22], [-1.33, 5.19, 26.47], [1.19, 6.64, 46.74], [3.89, 7.54, 46.4], [-1.58, 11.47, 46.07], [-0.99, 8.14, 45.83], [1.68, 9.11, 44.9], [4.28, 7.33, 43.46], [-2.13, 11.87, 42.57], [-1.52, 8.46, 42.28], [2.13, 8.74, 42.02], [1.8, 6.01, 41.17], [-1.75, 11.61, 39.63], [-2.08, 8.88, 38.78], [1.58, 9.16, 38.51], [2.18, 5.79, 38.25], [4.9, 6.7, 37.4], [-1.7, 8.66, 35.85], [1.02, 9.57, 35.01], [1.63, 6.21, 34.74], [5.28, 6.48, 34.47], [-1.15, 11.04, 33.63], [1.4, 9.36, 32.08], [1.07, 6.62, 31.24], [4.77, 6.88, 30.93], [-0.83, 10.78, 30.71], [-1.05, 8.08, 29.81], [1.62, 6.35, 28.26], [4.29, 7.23, 27.51], [-1.39, 11.18, 26.91], [-0.47, 7.85, 26.88], [2.28, 8.87, 26.25]], "relaxed_positions_A": [[0.71, 1.73, 7.03], [0.71, 5.56, 7.02], [-3.31, 9.1, 7.71], [2.79, 5.46, 7.72], [-2.08, 7.28, 8.04], [-6.02, 7.29, 8.11], [0.13, 3.65, 8.25], [-2.25, 10.92, 8.39], [-5.34, 7.29, 10.16], [-3.0, 7.28, 10.2], [-3.0, 10.93, 10.39], [0.96, 3.64, 10.43], [-0.01, 9.07, 11.34], [-0.01, 12.78, 11.34], [-2.27, 9.18, 11.41], [3.83, 5.39, 11.4], [0.77, 1.73, 13.5], [0.77, 5.55, 13.5], [-3.07, 9.12, 13.55], [3.03, 5.44, 13.55], [-2.1, 7.28, 14.49], [-6.05, 7.28, 14.55], [0.04, 3.64, 14.67], [-2.3, 10.92, 14.72], [-5.35, 7.28, 16.56], [-3.01, 7.28, 16.61], [-3.0, 10.92, 16.73], [0.95, 3.64, 16.79], [-0.02, 9.08, 17.73], [-0.02, 12.76, 17.73], [-2.28, 9.2, 17.78], [3.82, 5.37, 17.78], [0.77, 1.7, 19.87], [0.77, 5.54, 19.89], [-3.08, 9.12, 19.92], [3.03, 5.45, 19.93], [-2.07, 7.29, 20.84], [-6.04, 7.27, 20.96], [-0.01, 3.61, 21.0], [-2.28, 10.92, 21.06], [-5.36, 7.33, 22.97], [-3.03, 7.4, 22.92], [-3.0, 10.93, 23.07], [0.97, 3.47, 23.1], [-0.07, 8.9, 24.4], [-0.14, 12.67, 23.62], [-2.34, 9.24, 24.2], [3.79, 5.35, 24.19], [0.71, 9.01, 7.03], [0.71, 12.85, 7.02], [2.79, 9.1, 7.71], [-3.31, 5.46, 7.72], [4.01, 7.28, 8.04], [0.08, 7.29, 8.11], [0.13, 10.93, 8.25], [-2.25, 3.64, 8.39], [0.76, 7.29, 10.16], [3.09, 7.28, 10.2], [-3.0, 3.64, 10.39], [0.96, 10.93, 10.43], [-0.01, 1.79, 11.34], [-0.01, 5.5, 11.34], [3.83, 9.18, 11.41], [-2.27, 5.39, 11.4], [0.77, 9.01, 13.5], [0.77, 12.84, 13.5], [3.03, 9.12, 13.55], [-3.07, 5.44, 13.55], [4.0, 7.28, 14.49], [0.05, 7.28, 14.55], [0.04, 10.92, 14.67], [-2.3, 3.64, 14.72], [0.75, 7.28, 16.56], [3.09, 7.28, 16.61], [-3.0, 3.64, 16.73], [0.95, 10.92, 16.79], [-0.02, 1.8, 17.73], [-0.02, 5.48, 17.73], [3.82, 9.2, 17.78], [-2.28, 5.37, 17.78], [0.77, 9.01, 19.89], [0.76, 12.81, 19.91], [3.03, 9.09, 19.92], [-3.07, 5.45, 19.93], [4.01, 7.28, 20.89], [0.07, 7.28, 20.94], [0.05, 10.9, 21.11], [-2.35, 3.62, 21.09], [0.82, 7.29, 22.96], [3.21, 7.33, 23.05], [-3.01, 3.64, 23.13], [0.94, 10.76, 23.28], [-0.17, 3.04, 25.05], [-0.08, 5.34, 23.64], [3.91, 9.29, 24.24], [-2.26, 5.46, 24.03], [-1.9, 3.04, 46.74], [0.8, 3.95, 46.4], [-4.67, 7.87, 46.07], [2.02, 11.83, 45.84], [-1.41, 5.51, 44.9], [1.19, 3.73, 43.47], [-5.22, 8.27, 42.58], [1.48, 12.15, 42.28], [-0.96, 5.14, 42.02], [-1.29, 2.41, 41.17], [-4.84, 8.02, 39.63], [0.93, 12.57, 38.78], [-1.51, 5.56, 38.51], [-0.91, 2.2, 38.25], [1.81, 3.1, 37.4], [1.31, 12.35, 35.86], [-2.07, 5.98, 35.01], [-1.46, 2.61, 34.74], [2.19, 2.89, 34.48], [-4.24, 7.44, 33.63], [-1.69, 5.76, 32.09], [-2.02, 3.03, 31.24], [1.61, 3.29, 30.95], [-3.82, 7.24, 30.63], [1.84, 11.77, 29.97], [-1.7, 2.67, 28.41], [0.94, 3.61, 27.37], [-4.37, 7.57, 26.97], [2.13, 11.49, 27.16], [-1.36, 5.17, 26.48], [1.15, 6.69, 46.74], [3.85, 7.59, 46.4], [-1.62, 11.52, 46.07], [-1.03, 8.19, 45.84], [1.64, 9.15, 44.9], [4.24, 7.37, 43.47], [-2.17, 11.91, 42.58], [-1.57, 8.51, 42.28], [2.09, 8.79, 42.02], [1.76, 6.05, 41.17], [-1.79, 11.66, 39.63], [-2.12, 8.93, 38.78], [1.53, 9.2, 38.51], [2.14, 5.84, 38.25], [4.86, 6.75, 37.4], [-1.74, 8.71, 35.86], [0.98, 9.62, 35.01], [1.59, 6.25, 34.74], [5.24, 6.53, 34.48], [-1.19, 11.08, 33.63], [1.36, 9.4, 32.09], [1.03, 6.67, 31.24], [4.71, 6.93, 30.97], [-0.87, 10.85, 30.7], [-1.09, 8.14, 29.85], [1.59, 6.38, 28.31], [4.27, 7.24, 27.47], [-1.42, 11.18, 26.99], [-0.52, 7.84, 26.89], [2.23, 8.84, 26.23]], "largest_force_eV_per_A": 0.039}, "notes_on_the_results": {"warnings": ["The joined cell has rearranged, moving an atom of Cu in Cu₂ZnSiS₄ by 1.6 Å, and another search could end elsewhere.", "The comparison with measurements had no search of the whole zone, and took every spin–orbit shift from r²SCAN, so it doesn't test how the edges of BaMg₂Bi₂ are found here."]}, "run_times": ["structure search with the learned potential PET-MAD and D3 (156 atoms): 264 s on 16 vCPUs (AMD EPYC).", "r²SCAN+rVV10 potentials and edges of a bulk crystal in our DFT code, 2 runs (5 to 16 atoms): 4 to 27 s each on 16 vCPUs (AMD EPYC).", "HSE06 band edges of a bulk crystal in our DFT code, 2 runs (5 to 16 atoms): 9 to 15 s each on 16 vCPUs (AMD EPYC).", "r²SCAN+rVV10 relaxation of a slab in our DFT code, 3 runs (60 to 156 atoms): 56 to 1,334 s each on 16 vCPUs (Intel Xeon).", "r²SCAN+rVV10 single point of a slab in our DFT code, 3 runs (60 to 156 atoms): 32 to 227 s each on 16 vCPUs (Intel Xeon).", "HSE06 band edges of Cu₂ZnSiS₄, at listed points and over the zone, in our DFT code (16 atoms): 20 s on 16 vCPUs (AMD EPYC).", "HSE06 band edges of BaMg₂Bi₂, at listed points and over the zone, in our DFT code (5 atoms): 14 s on 16 vCPUs (Intel Xeon).", "HSE06 band edges of BaMg₂Bi₂ over the zone, without and with spin–orbit coupling, each started from r²SCAN, in our DFT code (5 atoms): 392 s on 16 vCPUs (Intel Xeon)."]}